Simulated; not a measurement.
{"film": "amorphous In–Ga–Zn oxide (In:Ga:Zn = 1:3:6)", "defect": "an oxygen vacancy", "series": "Oxygen vacancies in amorphous In–Ga–Zn oxide (In:Ga:Zn = 1:3:6), from site to site", "method": "Plane-wave PAW DFT in our DFT code, at the one k-point (¼, ¼, ¼) and at the film's own fixed lattice. r²SCAN found the structures, with the middle of a smooth cutoff at 330 eV in the searches and then at 540 eV. HSE06, DD-PBE0 and HISS are single points at those structures, at 510 eV. DD-PBE0 has 1/ε∞ = 0.288 of exact exchange, by the film's calculated ε∞, and HISS is a double range-separated hybrid. An even number of electrons was relaxed without spin, and then tested for a lower magnetic state in r²SCAN, but in the hybrids only at saddles with a narrow gap. \"HSE06, relaxed\" is no single point, but has each structure converged again in HSE06. At each charge DFT relaxed starting structures about the site, and for a full shell that stayed there a learned potential proposed more. The lowest form at the site was taken, which needn't be the lowest in the cell. Where hops were searched, it then settled, step by step, into any lower minimum that it reaches with its electrons kept, either over less than 0.2 eV or, if that minimum is no hop away, by a way no higher than its lowest hop. Values are for the settled form unless they say otherwise. A vacancy lies at that O site of the perfect film which is left over when all O are matched to those by the least movement, so it can move while trapped electrons stay on some of the same metals. An ionised one often settles at another site, and its main level then includes that move. Annealing, which wasn't done, would let an ionised one find lower sites and the glass close up further about it, and so raise its levels. A hop moves an O or H by over 1.5 Å to another site, or changes what an H is bonded to. It keeps any trapped electrons at every minimum and saddle on its way, and in r²SCAN has a barrier back of at least 0.15 eV. Its barrier is r²SCAN's highest saddle over the start, with no zero-point energy or correction for images. Where it has several, those within 0.1 eV of that one were tested too, and some lower ones, as where its prefactor is large. Its rate adds the waiting time over any of them that lengthens the wait by a quarter or more in some method. An untested one may still be the slowest. A rate is along that one way, and counts no time in any minimum but the start. A hop's end may fall further. A single hop may be undone, so these aren't the activation energies of diffusion. Climbing-image nudged elastic bands (NEBs) ran towards the likeliest neighbouring minima. A saddle was sought at each hump, and any that converged was relaxed down both sides, until saddles, or NEBs with no hump, joined the two ends, or a few rounds had run. The lowest hops found are given, with each sort of end in turn. Rates are from harmonic transition-state theory with quantum modes and no thermal expansion, times Skodje and Truhlar's tunnelling factor for a parabolic barrier. A prefactor is one saddle's rate divided by exp(−barrier/kT), so it includes the zero-point energy, which the barrier leaves out. Every method's rate has r²SCAN's prefactor, in which any other mode within 15 cm⁻¹ of zero counts as 15. The modes are the whole cell's, at the lower cutoff. Structures and charges are r²SCAN's. In, Ga and Zn count as bonded to O within 2.65, 2.35 and 2.5 Å, and to H within 2.45, 2.2 and 2.25. A bond to O is broken or made if it passes that by 0.15 Å on both sides. Coordinates are in Å from the O, the vacant site, the H or the middle of two H.", "film's_making": "The film is modelled by 8 cubic, periodic and stoichiometric cells of 154 atoms, with no surface and no hydrogen of their own. A learned potential cooled each from a melt, at 10 K/ps from 1,900 to 700 K, at no pressure. r²SCAN relaxed the cells to zero pressure, though a cube keeps a shear stress of about 1 GPa, and aged them: it put a vacancy (neutral, and +2) or a proton at each O, or a hydride beside each metal atom, relaxed, undid that and relaxed again, and kept any form that was over 0.04 eV lower with no O–O or metal–metal bond. A wider search can still find lower ones. A sputtered or ALD film isn't made so, and its structure may differ.", "known_errors": "At 34 sites r²SCAN's search was repeated with twice the effort and another seed. Of their 50 lowest barriers, 37 stayed within 0.05 eV. The rest moved by a median of 24%, and three several-fold, mostly as the defect began in another form. At the full cutoff and with opposite finite differences, 12 hops' r²SCAN prefactors moved by 0.08 of a decade (root mean square; 20%), but the harmonic approximation itself wasn't tested. Converged again in cells eight times as large, in r²SCAN at the lower cutoff, 61 barriers moved by 0.10 eV (root mean square; 12% of their mean), and most where the defect rearranges the film widely. Nine more had saddles whose filled level lay over r²SCAN's conduction edge or within 0.3 eV of it, and at least four of those ionised. Even with their electrons kept at the defect, the nine fell by 25% on average (17% in HSE06 at those structures), and two by over 75%. At the same structures, 31 r²SCAN barriers differed in VASP by 0.05 eV (root mean square; 6%). Against the RPA at the same structures, 36 barriers of defects with H were on average 12% lower in r²SCAN, and 7 to 8% in HSE06 and DD-PBE0, while HISS's scattered by 12%. For 24 of bare vacancies, the root mean square difference was 5% in HSE06 and DD-PBE0, 10% in r²SCAN and 14% in HISS. ", "lab_check": "We found no measured barrier or rate that is known to be this defect's, so these values are unchecked. Models of films' anneals and transistors' drift that were built on like calculations have missed their tests against measurements.", "cell": {"atoms": "In7 Ga21 Zn42 O84", "side_Å": 12.38, "film's_density_g/cm³": 5.44}, "site": "cell 2, site 124 (GaZn3), an O that was chosen at random, apart from its cell's others", "charges": [{"charge": "+2", "start": {"vacant_O_site_in_the_perfect_film,_which_isn't_the_chosen_one": {"its_metals_(and_how_many_O_each_has)": "Ga at 1.80 Å (4 O), Zn at 1.90 Å (4 O), Zn at 2.13 Å (5 O)", "Bader_charge_e": -1.31, "electron's_potential_energy_over_the_mean_at_O_eV": 0.84}}, "search": "25 relaxations at neighbouring places, 110 NEBs and 99 saddles, after pooling with another search in this cell", "hops": [{"hop": "the vacancy moves", "saddles_on_the_way": 4, "at_the_highest": "a rearrangement on the way", "film's_change": {"furthest_move": "O by 2.05 Å", "move_over_0.5_Å": "8 O, 4 Zn and 3 Ga", "bonds_broken": "2 Ga–O and 9 Zn–O", "bonds_made": "3 Ga–O and 7 Zn–O"}, "saddle": {"its_unstable_mode_moves_most": "O", "moving_O's_metals": "Ga at 1.79 Å (4 O), Zn at 1.94 Å (4 O), Zn at 2.04 Å (5 O)", "atoms_within_3.5_Å_of_the_moving_O_xyz": "O 0.00 0.00 0.00; Ga 0.55 0.92 1.44; Zn 1.15 -1.25 -0.94; Zn -1.87 -0.37 -0.72; O -0.65 -1.89 -1.51; Zn -0.51 -1.63 2.03; O 2.38 0.89 1.36; O -0.17 0.09 2.88; O -2.41 -1.17 1.11; O -0.27 2.54 1.45; O 2.61 0.07 -1.51; O -2.53 1.66 -0.82; Ga -1.63 2.85 0.19; Ga 3.07 1.44 -0.28", "imaginary_wavenumber_cm⁻¹": 95}, "end": {"metals_about_the_emptied_site": "GaZn3"}, "end_over_the_start_eV": {"r²SCAN": -0.32, "HSE06": -0.29, "DD-PBE0": -0.26, "HISS": -0.29}, "barrier_eV": {"r²SCAN": 0.6, "HSE06": 0.62, "DD-PBE0": 0.63, "HISS": 0.61, "HSE06, relaxed": 0.61}, "barrier's_range_across_methods": {"eV": 0.03, "percent_of_their_mean": 5}, "zero-point_change_eV": -0.04, "other_saddles_that_slow_it": [{"over_r²SCAN's_highest_eV": {"r²SCAN": -0.08, "HSE06": -0.1, "DD-PBE0": -0.11, "HISS": -0.14}, "imaginary_wavenumber_cm⁻¹": 47, "zero-point_change_eV": -0.03, "prefactor_THz": {"100 °C": 63.0, "250 °C": 62.0, "400 °C": 62.0}}], "rates": {"100 °C": {"prefactor_THz": 98.0, "log10_of_the_rate_per_second": {"r²SCAN": 5.9, "HSE06": 5.7, "DD-PBE0": 5.5, "HISS": 5.7, "HSE06, relaxed": 5.7}, "range_in_decades": 0.4}, "250 °C": {"prefactor_THz": 93.0, "log10_of_the_rate_per_second": {"r²SCAN": 8.1, "HSE06": 8.0, "DD-PBE0": 7.9, "HISS": 8.0, "HSE06, relaxed": 8.0}, "range_in_decades": 0.3}, "400 °C": {"prefactor_THz": 92.0, "log10_of_the_rate_per_second": {"r²SCAN": 9.4, "HSE06": 9.3, "DD-PBE0": 9.2, "HISS": 9.3, "HSE06, relaxed": 9.3}, "range_in_decades": 0.2}}, "notes": ["At the end, relaxing in HSE06 led to another structure, with a move of 1.2 Å, so that has no value.", "Its rates count the other saddle given too, while the barrier and the prefactor beside them are those of r²SCAN's highest alone. A height over it is from single points at both saddles, as the search left them, with spin tested only at a narrow gap. Relaxed HSE06 takes HSE06's."]}, {"hop": "the vacancy moves", "saddles_on_the_way": 3, "film's_change": {"furthest_move": "Zn by 1.78 Å", "move_over_0.5_Å": "4 Zn and 3 O", "bonds_broken": "8 Zn–O", "bonds_made": "1 Ga–O and 5 Zn–O"}, "saddle": {"its_unstable_mode_moves_most": "Zn", "moving_O's_metals": "Ga at 1.80 Å (4 O), Zn at 2.03 Å (4 O), Zn at 2.18 Å (5 O)", "atoms_within_3.5_Å_of_the_moving_O_xyz": "O 0.00 0.00 0.00; Ga 1.65 -0.31 0.64; Zn -0.90 -1.61 -0.84; Zn -1.73 -0.13 1.32; Zn 0.37 2.11 -1.31; O -2.44 -0.45 -0.56; O 2.11 1.37 1.33; O 2.52 -1.26 -0.66; O -1.33 1.82 1.94; Zn -2.12 0.75 -1.99; O -1.51 2.49 -1.46; Zn 0.50 1.93 2.61; O -0.79 -1.52 -2.80; O 2.30 -1.26 2.15", "imaginary_wavenumber_cm⁻¹": 110}, "end": {"metals_about_the_emptied_site": "GaZn3"}, "end_over_the_start_eV": {"r²SCAN": 0.7, "HSE06": 0.87, "DD-PBE0": 0.97, "HISS": 1.2, "HSE06, relaxed": 0.87}, "barrier_eV": {"r²SCAN": 0.93, "HSE06": 1.11, "DD-PBE0": 1.21, "HISS": 1.48, "HSE06, relaxed": 1.11}, "barrier's_range_across_methods": {"eV": 0.56, "percent_of_their_mean": 47}, "zero-point_change_eV": -0.16, "rates": {"100 °C": {"prefactor_THz": 5400.0, "log10_of_the_rate_per_second": {"r²SCAN": 3.2, "HSE06": 0.8, "DD-PBE0": -0.6, "HISS": -4.3, "HSE06, relaxed": 0.7}, "range_in_decades": 7.5}, "250 °C": {"prefactor_THz": 2800.0, "log10_of_the_rate_per_second": {"r²SCAN": 6.5, "HSE06": 4.8, "DD-PBE0": 3.8, "HISS": 1.1, "HSE06, relaxed": 4.7}, "range_in_decades": 5.3}, "400 °C": {"prefactor_THz": 2100.0, "log10_of_the_rate_per_second": {"r²SCAN": 8.4, "HSE06": 7.0, "DD-PBE0": 6.3, "HISS": 4.2, "HSE06, relaxed": 7.0}, "range_in_decades": 4.2}}, "notes": ["Its prefactor is unusually large, as the modes are much softer at the saddle. The harmonic rate may be too high, or another of its saddles may limit it."]}, {"hop": "the vacancy moves", "saddles_on_the_way": 2, "at_the_highest": "a rearrangement on the way", "film's_change": {"furthest_move": "O by 2.17 Å", "move_over_0.5_Å": "6 O, 2 Ga and 3 Zn", "bonds_broken": "1 In–O, 2 Ga–O and 5 Zn–O", "bonds_made": "1 In–O, 2 Ga–O and 6 Zn–O"}, "saddle": {"its_unstable_mode_moves_most": "Ga", "moving_O's_metals": "Ga at 1.86 Å (4 O), Zn at 1.94 Å (4 O), In at 2.49 Å (6 O)", "atoms_within_3.5_Å_of_the_moving_O_xyz": "O 0.00 0.00 0.00; Ga 1.71 0.73 -0.07; Zn -1.18 1.45 0.54; In -0.45 1.05 -2.22; Ga -0.04 -1.63 2.12; O 1.31 2.26 0.98; O -2.02 -0.39 -2.02; O 1.74 1.49 -1.76; O 0.36 -2.27 -2.03; Zn 0.76 1.48 2.65; O -2.99 0.65 0.67; O 1.09 -2.72 1.28; O 3.05 0.13 0.93; O -1.74 2.48 -1.08; Ga -1.48 -2.14 -1.99; O 0.47 -0.32 3.28; O -1.23 2.13 2.45", "imaginary_wavenumber_cm⁻¹": 166}, "end": {"metals_about_the_emptied_site": "InGaZn2"}, "end_over_the_start_eV": {"r²SCAN": 0.79, "HSE06": 0.96, "DD-PBE0": 1.02, "HISS": 1.17, "HSE06, relaxed": 0.96}, "barrier_eV": {"r²SCAN": 1.09, "HSE06": 1.23, "DD-PBE0": 1.29, "HISS": 1.41, "HSE06, relaxed": 1.23}, "barrier's_range_across_methods": {"eV": 0.32, "percent_of_their_mean": 25}, "zero-point_change_eV": -0.09, "other_saddles_that_slow_it": [{"over_r²SCAN's_highest_eV": {"r²SCAN": -0.04, "HSE06": -0.01, "DD-PBE0": 0.0, "HISS": 0.07}, "imaginary_wavenumber_cm⁻¹": 33, "zero-point_change_eV": -0.12, "prefactor_THz": {"100 °C": 5700.0, "250 °C": 3600.0, "400 °C": 3000.0}}], "rates": {"100 °C": {"prefactor_THz": 1400.0, "log10_of_the_rate_per_second": {"r²SCAN": 0.4, "HSE06": -1.5, "DD-PBE0": -2.4, "HISS": -4.4, "HSE06, relaxed": -1.5}, "range_in_decades": 4.8}, "250 °C": {"prefactor_THz": 1000.0, "log10_of_the_rate_per_second": {"r²SCAN": 4.4, "HSE06": 3.1, "DD-PBE0": 2.5, "HISS": 1.1, "HSE06, relaxed": 3.1}, "range_in_decades": 3.4}, "400 °C": {"prefactor_THz": 920.0, "log10_of_the_rate_per_second": {"r²SCAN": 6.7, "HSE06": 5.7, "DD-PBE0": 5.2, "HISS": 4.1, "HSE06, relaxed": 5.7}, "range_in_decades": 2.6}}, "notes": ["Its rates count the other saddle given too, while the barrier and the prefactor beside them are those of r²SCAN's highest alone. A height over it is from single points at both saddles, as the search left them, with spin tested only at a narrow gap. Relaxed HSE06 takes HSE06's."]}, {"hop": "the vacancy moves", "saddles_on_the_way": 2, "film's_change": {"furthest_move": "O by 1.83 Å", "move_over_0.5_Å": "2 O, 2 Zn and 1 Ga", "bonds_broken": "1 In–O, 1 Ga–O and 2 Zn–O", "bonds_made": "2 Ga–O and 5 Zn–O"}, "saddle": {"its_unstable_mode_moves_most": "Ga", "moving_O's_metals": "Zn at 1.88 Å (4 O), Zn at 1.92 Å (5 O), Zn at 1.96 Å (4 O)", "atoms_within_3.5_Å_of_the_moving_O_xyz": "O 0.00 0.00 0.00; Zn 0.94 1.43 -0.79; Zn -1.33 -0.90 -1.05; Zn -0.83 1.24 1.27; Ga 1.77 -1.48 1.27; O 0.85 2.35 1.03; O -2.01 -1.94 0.48; O -0.26 -0.14 -2.98; O 0.35 -2.54 1.66; O -0.87 0.21 2.98; O 2.37 0.03 2.14; O 2.23 0.94 -2.09; Zn -1.37 -1.75 2.42; O -0.25 -2.80 -1.78; Zn -0.76 -3.31 0.17", "imaginary_wavenumber_cm⁻¹": 118}, "end": {"metals_about_the_emptied_site": "InZn3"}, "end_over_the_start_eV": {"r²SCAN": 0.94, "HSE06": 1.09, "DD-PBE0": 1.19, "HISS": 1.47, "HSE06, relaxed": 1.07}, "barrier_eV": {"r²SCAN": 1.45, "HSE06": 1.61, "DD-PBE0": 1.72, "HISS": 2.03, "HSE06, relaxed": 1.61}, "barrier's_range_across_methods": {"eV": 0.58, "percent_of_their_mean": 35}, "zero-point_change_eV": -0.16, "rates": {"100 °C": {"prefactor_THz": 10000.0, "log10_of_the_rate_per_second": {"r²SCAN": -3.6, "HSE06": -5.8, "DD-PBE0": -7.2, "HISS": -11.5, "HSE06, relaxed": -5.8}, "range_in_decades": 7.9}, "250 °C": {"prefactor_THz": 5600.0, "log10_of_the_rate_per_second": {"r²SCAN": 1.8, "HSE06": 0.2, "DD-PBE0": -0.8, "HISS": -3.9, "HSE06, relaxed": 0.2}, "range_in_decades": 5.6}, "400 °C": {"prefactor_THz": 4300.0, "log10_of_the_rate_per_second": {"r²SCAN": 4.8, "HSE06": 3.5, "DD-PBE0": 2.7, "HISS": 0.4, "HSE06, relaxed": 3.6}, "range_in_decades": 4.4}}, "notes": ["Its prefactor is unusually large, as the modes are much softer at the saddle. The harmonic rate may be too high, or another of its saddles may limit it."]}]}, {"charge": "0", "start": {"vacant_O_site_in_the_perfect_film": {"its_metals_(and_how_many_O_each_has)": "Zn at 1.91 Å (4 O), Ga at 1.93 Å (4 O), Zn at 1.98 Å (5 O), Zn at 2.23 Å (5 O)", "Bader_charge_e": -1.3, "electron's_potential_energy_over_the_mean_at_O_eV": -0.09}, "trapped_electrons": {"of_the_highest_filled_level": "Ga with 3 O has 19% (and gains 0.58 e), Ga with 3 O has 18% (and gains 0.59 e)", "closest_of_those_metals": "Ga–Ga at 2.36 Å, against 4.27 in the perfect film"}}, "search": "13 relaxations at neighbouring places, 14 NEBs and 12 saddles", "ionising": "It can give electrons to the conduction band. In r²SCAN the lowest such way found has its top 1.01 eV over the start. That is only an upper bound, and has no rate, since the band lies well over its true edge at this k-point.", "hops": "None with a converged saddle and its electrons trapped all the way was found within about 3.5 eV, which doesn't show that there is none."}], "note_on_the_runs": "A run of rough relaxations has up to four, with the time of all and the steps of the longest.", "run_times": ["rough r²SCAN relaxations of a search, in our DFT code, 7 runs (153 atoms): 28 to 362 s each on 8 vCPUs (AMD EPYC, Intel Xeon).", "rough r²SCAN bands, with their saddles and descents, in our DFT code, 124 runs (153 atoms): 71 to 2,005 s each on 8 vCPUs (AMD EPYC, AMD EPYC 9755, Intel Xeon).", "rough r²SCAN relaxations of a search, in our DFT code, 7 runs (153 atoms): 508 to 1,439 s each on 4 vCPUs (AMD EPYC, Intel Xeon).", "r²SCAN saddle search and single point, in our DFT code, 6 runs (153 atoms): 165 to 509 s each on 8 vCPUs (AMD EPYC, AMD EPYC 9755, Intel Xeon).", "a rough r²SCAN saddle and its descents, in our DFT code, 6 runs (153 atoms): 358 to 1,168 s each on 4 vCPUs (AMD EPYC, AMD EPYC 9755, Intel Xeon).", "single points in HSE06, DD-PBE0, HISS, with the search for lower states, in our DFT code, 8 runs (153 atoms): 35 to 43 s each on one H100.", "HSE06 saddle search and single point, in our DFT code, 4 runs (153 atoms): 23 to 31 s each on one H100.", "r²SCAN relaxation and single point, in our DFT code, 5 runs (153 atoms): 122 to 228 s each on 8 vCPUs (AMD EPYC, AMD EPYC 9755).", "HSE06 relaxation and single point, in our DFT code, 4 runs (153 atoms): 20 to 22 s each on one H100.", "the whole cell's rough r²SCAN force constants, by finite differences, in our DFT code, 7 runs (153 atoms): 135 to 199 s each on one H100.", "single points in r²SCAN, HSE06, DD-PBE0, HISS, with the search for lower states, in our DFT code, 4 runs (153 atoms): 37 to 38 s each on one H100."]}